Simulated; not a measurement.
{"property": "ideal tensile strength", "host": "TiAl", "host_structure": "L1₀", "load": "tension along [0 0 1]", "hydrostatic_pressure_GPa": -2, "series": ["The ideal strength of L1₀ TiAl in tension along [0 0 1], by pressure"], "definition": "The crystal is stretched along [0 0 1], which is z, with its atoms and the other five stresses relaxed. The x axis is along [1 0 0]. The pressure, which is negative in tension, is applied first and kept. Strains are from that state, and stresses are beyond it. The ideal strength is the first peak of the true stress against the engineering strain, along a path that keeps the cell's periodicity and the symmetry that the load leaves. It is an upper bound for a crystal with no defects, and real ones usually fail far below it.", "method": "r²SCAN, PBEsol and RPBE each relaxed the crystal and followed its own path, in VASP 6.6.1 (a patched build), in a cell of 2 atoms with 4,500 k-points and Methfessel–Paxton smearing of 0.2 eV. All values are from plane waves to 600 eV and the PAW datasets Ti_sv_GW and Al. Stresses were corrected for the basis's Pulay stress. An optimiser of ours relaxed whatever the load's symmetry leaves free, until what was left should change the stress by about 1% or 0.02 GPa, though a point, even the peak, can be some 6% high where the crystal is about to give way. The highest point was then nudged, within that symmetry, and relaxed again more tightly. A fall of under 2% or 0.12 GPa isn't counted as a peak. The peak is the highest calculated point, so its strain can be off by half a step, and its stress can be about 2% low. The runs had no spin, and at the highest stress a start from parallel moments found no lower state. r²SCAN's path was tested near its highest stress, and further back if it was unstable there. The test took the phonons by finite displacements (Phonopy), at the 16 wavevectors of a supercell of 32 atoms with 108 k-points, and long waves in every direction from the elastic constants under that stress. It misses instabilities at other wavevectors, and any that has healed by that strain. Wavevectors are in the conventional cell's reciprocal vectors. A long wave's stiffness isn't given where a phonon at Γ is imaginary. There is no spin–orbit coupling, zero-point motion or temperature.", "known_errors": "Values of this sort haven't been checked against measurements. In a sample of cases, a finer k-mesh with less smearing moved most peaks by under 1%, but several metals' by up to 7%. Where a curve pauses, the mesh can also decide whether that pause counts as the first peak, and so change the value severalfold. Single points in a second code, our DFT code, on the same structures gave most peak stresses within 2%, and all over 1 GPa within 6%. A metal's first slope is less certain than its peak. ", "peak_stress_GPa": {"r2SCAN": 28.7, "PBEsol": 27.6, "RPBE": 24.3}, "agreement": "The methods span 4.4 GPa, or 16% of their mean size.", "strain_at_the_peak_percent": {"r2SCAN": 35.0, "PBEsol": 35.0, "RPBE": 35.0}, "how_the_path_ends": {"r2SCAN, PBEsol and RPBE": "The stress passes through a smooth peak."}, "earlier_instability": "In r²SCAN the path becomes unstable at about 4.0% strain and 5.08 GPa, which is 18% of its highest stress, by a soft phonon at q = (1, 0, 0.5). Beyond that the crystal would leave this path. It may fail there, or turn into a less symmetric form that carries more, which wasn't followed.", "unstrained_crystal": {"space_group": "P4/mmm (123)", "conventional_cell_to_which_the_indices_refer": {"r2SCAN": {"a_ang": 3.998, "c_ang": 4.086}, "PBEsol": {"a_ang": 3.977, "c_ang": 4.063}, "RPBE": {"a_ang": 4.049, "c_ang": 4.131}}, "structure_r2SCAN": {"cell_ang": [[1.999, -1.999, 0.0], [1.999, 1.999, 0.0], [0.0, 0.0, 4.086]], "atoms_ang": ["Ti 0.000 0.000 0.000", "Al 1.999 0.000 2.043"]}}, "path_r2SCAN": {"columns": ["strain_percent", "stress_GPa", "enthalpy_meV_per_atom", "volume_change_percent", "strain_along_x_percent", "strain_along_y_percent", "the_Ti–Al_bond_that_stretches_most_ang"], "rows": ["0.0 | 0.0 | 0.0 | 0.0 | 0.0 | 0.0 | 2.858", "1.0 | 1.29 | 0.7 | 0.4 | -0.3 | -0.3 | 2.869", "2.5 | 3.21 | 4.1 | 1.0 | -0.7 | -0.7 | 2.885", "5.0 | 6.38 | 16.1 | 2.1 | -1.4 | -1.4 | 2.913", "7.5 | 9.33 | 35.6 | 3.1 | -2.1 | -2.1 | 2.942", "10.0 | 12.0 | 61.5 | 4.2 | -2.7 | -2.7 | 2.972", "12.5 | 14.5 | 93.2 | 5.3 | -3.2 | -3.2 | 3.004", "15.0 | 17.1 | 130.8 | 6.7 | -3.7 | -3.7 | 3.038", "17.5 | 19.7 | 174.4 | 8.4 | -4.0 | -4.0 | 3.074", "20.0 | 22.1 | 223.5 | 10.1 | -4.2 | -4.2 | 3.11", "22.5 | 24.0 | 277.5 | 11.8 | -4.5 | -4.5 | 3.148", "25.0 | 25.6 | 335.4 | 13.7 | -4.6 | -4.6 | 3.187", "27.5 | 26.9 | 396.5 | 15.6 | -4.8 | -4.8 | 3.226", "30.0 | 27.8 | 459.9 | 17.5 | -4.9 | -4.9 | 3.266", "32.5 | 28.4 | 524.9 | 19.5 | -5.0 | -5.0 | 3.306", "35.0 | 28.7 | 590.7 | 21.5 | -5.1 | -5.1 | 3.347", "37.5 | 28.7 | 656.7 | 23.5 | -5.2 | -5.2 | 3.388", "40.0 | 28.4 | 722.3 | 25.5 | -5.3 | -5.3 | 3.429", "42.5 | 27.9 | 786.8 | 27.5 | -5.4 | -5.4 | 3.471"]}, "tests_of_stability_r2SCAN": {"columns": ["strain_percent", "lowest_phonon", "stiffness_of_the_softest_long_wave_GPa"], "rows": ["2.5 | 2.22 THz at q = (1, 0, 0.5) | 34.7", "5.0 | 1.85i THz at q = (1, 0, 0.5) | 21.3", "7.5 | 2.62i THz at q = (1, 0, 0.5) | 14.0", "12.5 | 0.96i THz at q = (1, 0, 0.5) | 6.6", "20.0 | 2.25 THz at q = (1, 0, 0.5) | -1.7", "30.0 | 0.99i THz at q = (0.5, 0.5, 0) | –"]}, "path_PBEsol_strain_percent_and_stress_GPa": "0.0 0.0; 1.0 1.14; 2.5 2.86; 5.0 5.71; 7.5 8.41; 10.0 11.0; 12.5 13.8; 15.0 16.5; 17.5 19.1; 20.0 21.4; 22.5 23.3; 25.0 24.9; 27.5 26.1; 30.0 26.9; 32.5 27.4; 35.0 27.6; 37.5 27.6; 40.0 27.3; 42.5 26.8", "path_RPBE_strain_percent_and_stress_GPa": "0.0 -0.01; 1.0 1.12; 2.5 2.8; 5.0 5.53; 7.5 8.08; 10.0 10.4; 12.5 12.7; 15.0 15.1; 17.5 17.3; 20.0 19.2; 22.5 20.9; 25.0 22.2; 27.5 23.1; 30.0 23.8; 32.5 24.2; 35.0 24.3; 37.5 24.2; 40.0 23.9; 42.5 23.4", "at_the_highest_stress_r2SCAN": {"space_group": "P4/mmm (123)", "stresses_xx_yy_zz_yz_xz_xy_GPa_tension_positive": [0.0, 0.0, 28.7, 0.0, 0.0, 0.0], "bonds_in_the_cell_with_their_lengths_unstrained_and_here_ang": ["8 Ti–Al: 2.86 to 3.35", "2 Ti–Ti: 2.83 to 2.68", "2 Al–Al: 2.83 to 2.68"], "structure": {"cell_ang": [[1.896, -1.896, 0.0], [1.896, 1.896, 0.0], [0.0, 0.0, 5.516]], "atoms_ang": ["Ti 0.000 0.000 0.000", "Al 1.896 0.000 2.758"]}}, "run_times": ["r²SCAN relaxation of the crystal, in VASP, 2 runs (2 atoms): 99 to 382 s each on 16 vCPUs (AMD EPYC).", "r²SCAN relaxations along the path, in VASP (2 atoms): 1,058 s on 16 vCPUs (AMD EPYC).", "r²SCAN single point at the peak, and a trial of moments, in VASP (2 atoms): 160 s on 16 vCPUs (AMD EPYC).", "r²SCAN phonons and stiffness of the unstrained crystal, in VASP (32 atoms): 2,165 s on 32 vCPUs (AMD EPYC).", "r²SCAN phonons and stiffness of the strained crystal, in VASP, 6 runs (32 atoms): 1,631 to 3,672 s each on 32 vCPUs (AMD EPYC, Intel Xeon).", "PBEsol relaxation of the crystal, in VASP (2 atoms): 52 s on 16 vCPUs (AMD EPYC).", "PBEsol relaxations along the path, in VASP (2 atoms): 247 s on 16 vCPUs (AMD EPYC).", "RPBE relaxation of the crystal, in VASP (2 atoms): 38 s on 16 vCPUs (AMD EPYC).", "RPBE relaxations along the path, in VASP (2 atoms): 419 s on 16 vCPUs (AMD EPYC)."]}